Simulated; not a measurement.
{"formula": "Ca2Pd3O8", "space_group": "R-3m", "property": "elastic stiffness", "method": {"name": "r²SCAN, from the stresses under strains of about 1% with the atoms relaxed, at 0 K", "program": "dft", "known_error": "In our tests of r²SCAN on semiconductors and insulators without moments, the bulk modulus was typically 6% from the measured one (167 crystals), and the shear modulus 4%, mostly too high (57)."}, "notes": ["The constants are the independent ones, in Voigt's notation, with x along a and y in the plane of a and b.", "The first three moduli are a polycrystal's, as Hill's means of Reuss's and Voigt's bounds, and they give the sound speeds and the Debye temperature. The hydrostatic bulk modulus is a single crystal's, in the limit of zero pressure. The minimum conductivity is Cahill's estimate of what vibrations alone would carry in the same solid fully disordered, at high temperature, and isn't the crystal's.", "An elastically stable crystal can still have unstable vibrations.", "The remaining notes are on the crystal's structure and ground state.", "In our tests on compounds of Rh, Ir, Pd, Pt or Au with oxygen or a halogen, the gap in r²SCAN was typically 30 to 50% narrower than HSE06's, which may itself be too wide."], "caution": "The crystal's structure or ground state is in some doubt; see the notes after the results.", "values": {"bulk_modulus_GPa": 129, "shear_modulus_GPa": 47.3, "young_modulus_GPa": 126, "poisson_ratio": 0.34, "elastically_stable": true, "elastic_constants_GPa": {"C11": 222, "C12": 106, "C13": 84.8, "C33": 176, "C44": 37.4, "C14": -10.4}, "density_g_per_cm3": 5.24, "hydrostatic_bulk_modulus_GPa": 127, "bulk_modulus_bounds_GPa": [127, 130], "shear_modulus_bounds_GPa": [45.1, 49.4], "universal_anisotropy_index": 0.5, "bulk_over_shear_modulus": 2.72, "young_moduli_along_x_y_z_GPa": [152, 152, 132], "linear_compressibilities_along_x_y_z_per_TPa": [2.1, 2.1, 3.67], "longitudinal_sound_speed_km_per_s": 6.05, "transverse_sound_speed_km_per_s": 3.0, "mean_sound_speed_km_per_s": 3.37, "debye_temperature_K": 428, "minimum_lattice_thermal_conductivity_W_per_m_K": 1.2}, "structure": {"cell": {"a": 6.118, "c": 15.475}, "sites": [["Ca", "6c", 0, 0, 0.3531], ["Pd", "9d", 0.5, 0, 0.5], ["O", "6c", 0, 0, 0.103], ["O", "18h", 0.1499, 0.8501, 0.2375]], "relaxed_in": "r²SCAN", "starting_structure": "a guess, made by putting other elements into another crystal's structure, and relaxing or resizing it with learned potentials"}, "ground_state": {"method": "r²SCAN", "program": "dft", "energy_above_hull_meV_per_atom": 0, "magnetic_order": "none"}, "notes_on_the_results": {"notes": ["The remaining notes are on the crystal's structure and ground state.", "Learned potentials relaxed some other structures of this formula and put them higher, and DFT didn't calculate them, so one may still be lower."]}, "run_times": {"this_property": ["r²SCAN relaxation in a fixed cell for the elastic constants, 4 runs (13 atoms, 5×5×5 k-mesh): from 10 s to 15 s (both of those: 4 steps) on 16 vCPUs (AMD EPYC), summing to 47 s.", "r²SCAN relaxation in a fixed cell for the elastic constants (13 atoms, 5×5×5 k-mesh, 2 steps): 11 s on 4 vCPUs (AMD EPYC).", "Together these used 13 vCPU-minutes."]}}